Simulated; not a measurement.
{"material": "C2/m BaBiO₃(111) on Fm-3m NiO(100)", "family": "junctions of semiconductors and insulators", "design": {"substrate": "NiO", "film": "BaBiO3", "fit": 1}, "method": "One abrupt interface between two stoichiometric slabs in vacuum, at 0 K, with the film strained to the substrate. Indices are on the axes of each space group's standard setting. Each crystal was relaxed beforehand in r²SCAN+rVV10 in VASP. The learned potential PET-MAD ranked its faces and endings, and with D3 chose the arrangement, and but for magnetic metals and some other magnets set the film's thinning and inner displacements and each slab's far face, which DFT holds as they are. r²SCAN+rVV10 in our DFT code (PAW, 480 eV, dipole correction) relaxed up to 6 Å on each side of the interface, and the same atoms of each slab alone, for up to three pairs of endings. The values are those of the pair with the highest work of separation less the cost of its two cuts, which is the potential's less what the bare slabs gain in DFT. Band edges are those of the unstrained bulk crystals in HSE06, plus any spin–orbit shift from r²SCAN in VASP, lined up by the atoms' potentials in each slab's middle, and followed to the interface along any field there.", "check_against_measurements": {"summary": "The valence offsets were compared with published measurements on 103 pairs, whatever face was measured, and the conduction offsets on 40, many of them derived from measured gaps. They were 0.91 and 0.93 eV off (root mean square). Half of the valence offsets were within 0.38 eV, but 19 missed by over 1 eV, and the worst by 3.9 eV. Sorted afterwards, those with a face that is said to be made neutral by a partly filled plane, or with a warning of a field, did no better than predicting no change, and those with a gap of over 6 eV were about 1.2 eV off. The work and the dipole are unchecked. About a fifth of the library was added after this comparison: most of its magnets, ordered alloys and semimetals, every crystal of over 24 atoms, and those with Pr, Nd or a noble gas.", "properties": {"valence offset": {"bar": "missed, with a mean error in a change of 0.92 eV, against a bar of 0.35 and 1.76 for predicting no change", "least_change_taken_as_resolved": "0.95 eV"}, "conduction offset": {"bar": "missed, with a mean error in a change of 0.70 eV, against a bar of 0.35 and 1.42 for predicting no change", "least_change_taken_as_resolved": "0.95 eV"}}}, "known_limit": "Our DFT code often warns that a k-mesh, which is shifted off Γ, lacks the crystal's symmetry. For 107 bulk crystals with that warning, the HSE06 gaps were within 0.1 eV of VASP's. Its effect on the slabs is untested.", "warnings": ["Spin–orbit coupling may close or invert BaBiO₃'s gap, which these edges don't allow for, so they may be out by a few tenths of an eV.", "HSE06 can miss a magnet's gap by over 1 eV. It makes those of iron(III)'s and chromium(III)'s oxides too wide, and those of manganese(II)'s compounds too narrow.", "Nothing tests how far the two crystals would react in time, or whether this interface could be grown. Other faces, endings or oxygen contents can give very different values."], "caution": "Some of these results are doubtful; see the notes after them.", "substrate": {"formula": "NiO", "space_group": "Fm-3m", "lattice_lengths_A": [4.149, 4.149, 4.149], "face": "(100)", "cells_in_the_ending": 1, "outer_planes_before_relaxing": "Ni₂O₂, Ni₂O₂ at 2.1 Å", "on_the_relaxed_bare_face": "each element's outermost atom lies at a depth of 0.0 Å for O and 0.0 Å for Ni", "space_group_note": "The group is that without the spins. The cell was relaxed in a magnetic order of lower symmetry.", "hse06_gap_eV": 4.63, "r2scan_rvv10_gap_without_spin_orbit_coupling_eV": 2.4, "spin_orbit_coupling_included": false, "bare_ionisation_energy_eV": 6.06, "bare_electron_affinity_eV": 1.43}, "film": {"formula": "BaBiO3", "space_group": "C2/m", "lattice_lengths_A": [10.615, 6.133, 6.196], "face": "(111)", "cells_in_the_ending": 1, "outer_planes_before_relaxing": "O, O at 0.5 Å, Ba₂Bi₂O at 1.8 Å, O at 2.1 Å (the cut goes through a plane of O₂, and leaves it partly filled, with O)", "on_the_relaxed_bare_face": "each element's outermost atom lies at a depth of 0.0 Å for O, 1.1 Å for Ba and 1.3 Å for Bi", "note": "The lattice lengths are the unstrained crystal's, and the bare levels the strained film's.", "hse06_gap_eV": 0.59, "r2scan_rvv10_gap_without_spin_orbit_coupling_eV": 0.24, "spin_orbit_coupling_included": true, "bare_ionisation_energy_eV": 5.25, "bare_electron_affinity_eV": 4.66}, "fit": "1 cell of BaBiO₃(111) on 3 of NiO(100), with [1-10] along [01-1], in 51.6 Å² and 188 atoms; the film is strained by +1.1% and −4.4% in the plane and +1.8% along its normal", "values": {"valence_offset_eV": 0.71, "conduction_offset_eV": -3.33, "work_of_separation_J_per_m2": 1.15, "shortest_distance_across_A": 1.92, "interface_dipole_eV": -0.1, "alignment": "straddling (type I), with the lower conduction edge in BaBiO₃ and the higher valence edge in BaBiO₃"}, "standard_errors": {}, "definitions": {"valence_offset_eV": "The film's valence edge less the substrate's.", "conduction_offset_eV": "The film's conduction edge less the substrate's.", "work_of_separation_J_per_m2": "The energy to part the interface into two relaxed slabs, with the film still strained.", "shortest_distance_across_A": "The shortest distance between an atom of the substrate and one of the film.", "interface_dipole_eV": "How far joining raises the film's levels against the substrate's, from where a common vacuum level puts them."}, "search": ["the learned potential PET-MAD, with D3's dispersion, relaxed 32 placings of 2 pairs of endings, and has a work of separation of 1.22 J/m² for this one", "NiO ends, before relaxing and in one cell of its face, in Ni₂O₂, Ni₂O₂ at 2.1 Å", "BaBiO₃ ends, before relaxing and in one cell of its face, in O, O at 0.5 Å, Ba₂Bi₂O at 1.8 Å, O at 2.1 Å (the cut goes through a plane of O₂, and leaves it partly filled, with O)", "the potential has no spin, and was given Mg in place of Ni"], "other_endings": ["in the same DFT with BaBiO₃ ending in O₂, Ba₂Bi₂O at 1.3 Å, O at 1.6 Å, O₂ at 2.7 Å, which ranks 0.09 J/m² behind: valence offset +0.77 eV, conduction offset −3.27 eV, dipole −0.12 eV and work of separation 1.01 J/m², with a bare ionisation energy of 5.18 eV for BaBiO₃ and O–Ni nearest across (its joined cell's furthest atom, of O, moved 0.56 Å)"], "bonding": "shortest distance across 1.92 Å (O–Ni, the film's atom first); contacts within 1.17 times their covalent radii and 0.7 Å of both atoms' shortest: O–Ni 3.9 per nm² at 1.92–1.99 Å, Ba–O 3.9 per nm² at 2.97–3.22 Å, Ba–Ni 7.7 per nm² at 3.48–3.73 Å", "magnetism": ["bulk NiO is antiferromagnetic, with 1.6 µB on Ni, which came lowest from 3 collinear starts in VASP's r²SCAN before it was relaxed, by 170 meV for each magnetic atom; longer and non-collinear orders weren't tried, and the real crystal's may differ", "in our DFT code's spheres, which differ from VASP's, its magnetic atoms nearest the interface have 1.5 to 1.6 µB on Ni, against 1.6 µB on Ni at the bare face; inside the slab they have 1.6 µB on Ni", "NiO's cells are counted as magnetic ones, and its slab's moments needn't cancel", "with spins started as in the bulk, the joined cell has 0.0 µB, and its parts 0.0"], "moments_of_the_structures_atoms_bohr_magnetons": [1.56, 0.06, -1.56, -0.06, 1.58, -0.03, -1.58, 0.03, 1.56, -0.0, -1.57, 0.0, 1.57, -0.0, -1.57, 0.0, 1.57, -0.0, -1.57, 0.0, 1.57, 0.0, -1.57, -0.0, 1.56, -0.01, -1.56, 0.0, 1.56, 0.04, -1.57, -0.04, 1.52, -0.06, -1.51, 0.06, 1.56, 0.06, -1.56, -0.06, 1.58, -0.03, -1.58, 0.03, 1.56, -0.0, -1.57, 0.0, 1.57, -0.0, -1.57, 0.0, 1.57, -0.0, -1.57, 0.0, 1.57, -0.0, -1.57, -0.0, 1.57, -0.01, -1.57, 0.0, 1.56, -0.01, -1.57, 0.01, 1.55, -0.05, -1.58, 0.06, 1.56, 0.06, -1.56, -0.06, 1.58, -0.03, -1.58, 0.03, 1.56, -0.0, -1.56, 0.0, 1.57, -0.0, -1.57, 0.0, 1.57, -0.0, -1.57, 0.0, 1.57, 0.0, -1.57, -0.0, 1.56, 0.0, -1.56, -0.0, 1.57, 0.05, -1.57, -0.04, 1.51, -0.04, -1.51, 0.05, -0.0, -0.0, -0.0, 0.0, -0.0, -0.0, -0.0, -0.0, -0.0, -0.0, -0.0, -0.0, -0.0, 0.0, -0.0, -0.0, 0.0, -0.0, -0.0, 0.0, -0.0, 0.0, 0.0, -0.0, 0.0, 0.0, -0.0, 0.0, 0.0, 0.0, 0.0, 0.0, 0.0, 0.0, 0.0, 0.0, -0.0, 0.0, 0.0, 0.0, 0.0, 0.0, 0.0, -0.0, 0.0, 0.0, -0.0, 0.0, 0.0, 0.0, 0.0, 0.0, 0.0, -0.0, 0.0, 0.0, -0.0, 0.0, 0.0, -0.0, 0.0, 0.0, 0.0, -0.0, 0.0, 0.0, -0.0, 0.0, -0.0, 0.0, 0.0, 0.0, 0.0, -0.0, 0.0, 0.0, -0.0, 0.0, -0.04, 0.05], "structure": {"cell_A": [[0.0, 5.862, 0.0], [-8.809, 0.0, 0.0], [0.0, 0.0, 57.6]], "symbols": "Ni O Ni O Ni O Ni O Ni O Ni O Ni O Ni O Ni O Ni O Ni O Ni O Ni O Ni O Ni O Ni O Ni O Ni O Ni O Ni O Ni O Ni O Ni O Ni O Ni O Ni O Ni O Ni O Ni O Ni O Ni O Ni O Ni O Ni O Ni O Ni O Ni O Ni O Ni O Ni O Ni O Ni O Ni O Ni O Ni O Ni O Ni O Ni O Ni O Ni O Ni O Ni O Ni O Ni O O O O Ba Bi Bi Ba O O O O O O Ba Bi Bi Ba O O O O O O Ba Bi Bi Ba O O O O O O Ba Bi Bi Ba O O O O O O Ba Bi Bi Ba O O O O O O Ba Bi Bi Ba O O O O O O Ba Bi Bi Ba O O O O O O Ba Bi Bi Ba O O O", "substrate_atoms": 108, "positions_from_the_learned_potential_A": [[-5.88, 5.84, 7.1], [-4.41, 1.44, 7.09], [-5.88, 2.91, 7.1], [-4.41, 4.37, 7.09], [-4.41, 1.44, 9.2], [-5.88, 2.91, 9.22], [-4.41, 4.37, 9.2], [-5.87, 5.84, 9.22], [-5.87, 2.91, 11.3], [-4.41, 4.37, 11.32], [-5.87, 5.84, 11.3], [-4.41, 1.44, 11.32], [-4.4, 4.37, 13.41], [-5.87, 5.84, 13.41], [-4.4, 1.44, 13.41], [-5.87, 2.91, 13.41], [-5.87, 5.84, 15.49], [-4.4, 1.45, 15.49], [-5.87, 2.91, 15.49], [-4.4, 4.38, 15.49], [-4.4, 1.45, 17.56], [-5.87, 2.92, 17.56], [-4.4, 4.38, 17.56], [-5.87, 5.85, 17.56], [-5.86, 2.91, 19.69], [-4.4, 4.38, 19.64], [-5.86, 5.85, 19.69], [-4.41, 1.45, 19.64], [-4.37, 4.38, 21.82], [-5.88, 5.85, 21.74], [-4.37, 1.45, 21.83], [-5.88, 2.91, 21.74], [-5.86, 5.84, 23.83], [-4.46, 1.46, 23.88], [-5.86, 2.92, 23.82], [-4.44, 4.38, 23.85], [-2.94, 5.84, 7.1], [-1.47, 1.44, 7.09], [-2.94, 2.91, 7.1], [-1.47, 4.37, 7.09], [-1.47, 1.44, 9.2], [-2.94, 2.91, 9.22], [-1.47, 4.37, 9.2], [-2.94, 5.84, 9.22], [-2.94, 2.91, 11.3], [-1.47, 4.37, 11.32], [-2.94, 5.84, 11.3], [-1.47, 1.44, 11.32], [-1.47, 4.37, 13.41], [-2.94, 5.84, 13.41], [-1.47, 1.44, 13.41], [-2.94, 2.91, 13.41], [-2.94, 5.84, 15.49], [-1.47, 1.45, 15.49], [-2.94, 2.91, 15.49], [-1.47, 4.38, 15.49], [-1.47, 1.45, 17.56], [-2.94, 2.92, 17.56], [-1.47, 4.38, 17.56], [-2.94, 5.85, 17.56], [-2.94, 2.91, 19.69], [-1.47, 4.38, 19.64], [-2.94, 5.85, 19.69], [-1.46, 1.45, 19.64], [-1.51, 4.38, 21.82], [-2.94, 5.85, 21.74], [-1.5, 1.45, 21.83], [-2.93, 2.91, 21.73], [-2.94, 5.84, 24.12], [-1.4, 1.46, 23.89], [-2.94, 2.92, 24.17], [-1.43, 4.38, 23.84], [-0.0, 5.84, 7.1], [-7.34, 1.44, 7.09], [-0.0, 2.91, 7.1], [-7.34, 4.37, 7.09], [-7.34, 1.44, 9.2], [-0.0, 2.91, 9.22], [-7.34, 4.37, 9.2], [-0.0, 5.84, 9.22], [-0.0, 2.91, 11.3], [-7.34, 4.37, 11.32], [-0.0, 5.84, 11.3], [-7.34, 1.44, 11.32], [-7.34, 4.37, 13.41], [-8.81, 5.84, 13.41], [-7.34, 1.44, 13.41], [-8.81, 2.91, 13.41], [-8.81, 5.84, 15.49], [-7.34, 1.45, 15.49], [-8.81, 2.91, 15.49], [-7.34, 4.38, 15.49], [-7.34, 1.45, 17.56], [-8.81, 2.92, 17.56], [-7.34, 4.38, 17.56], [-8.81, 5.85, 17.56], [-0.01, 2.91, 19.69], [-7.34, 4.38, 19.64], [-0.01, 5.85, 19.69], [-7.34, 1.45, 19.64], [-7.34, 4.38, 21.76], [-8.8, 5.85, 21.74], [-7.34, 1.45, 21.77], [-8.8, 2.91, 21.74], [-0.01, 5.83, 23.83], [-7.34, 1.45, 23.94], [-0.01, 2.93, 23.82], [-7.34, 4.38, 23.88], [-7.43, 5.83, 50.51], [-7.41, 3.18, 50.27], [-0.78, 1.53, 48.98], [-0.57, 4.45, 49.42], [-7.45, 1.48, 49.22], [-3.03, 1.5, 49.17], [-5.51, 4.48, 49.27], [-5.33, 1.44, 48.85], [-3.03, 3.44, 48.46], [-7.63, 5.62, 47.77], [-2.99, 0.54, 47.31], [-7.49, 2.65, 47.33], [-5.31, 4.44, 46.38], [-5.31, 1.45, 46.13], [-3.05, 4.39, 46.2], [-7.42, 4.37, 46.12], [-0.77, 1.43, 46.12], [-0.72, 4.29, 45.91], [-7.36, 0.2, 44.91], [-3.29, 2.58, 44.75], [-7.15, 3.21, 44.39], [-3.08, 5.6, 44.23], [-0.89, 1.6, 43.29], [-0.83, 4.38, 43.05], [-7.41, 1.44, 43.0], [-3.0, 1.44, 43.0], [-5.18, 4.37, 42.96], [-5.11, 1.28, 42.71], [-2.93, 3.15, 41.78], [-7.66, 5.53, 41.62], [-2.71, 0.3, 41.26], [-7.45, 2.69, 41.1], [-5.27, 4.55, 40.15], [-5.2, 1.47, 39.92], [-2.97, 4.4, 39.87], [-7.38, 4.39, 39.87], [-0.74, 1.46, 39.82], [-0.67, 4.23, 39.58], [-7.3, 0.24, 38.65], [-3.22, 2.62, 38.49], [-7.08, 3.26, 38.12], [-3.02, 5.64, 37.96], [-0.83, 1.64, 37.02], [-0.77, 4.42, 36.78], [-7.34, 1.48, 36.74], [-2.94, 1.48, 36.74], [-5.12, 4.41, 36.69], [-5.05, 1.32, 36.45], [-2.87, 3.19, 35.51], [-7.6, 5.58, 35.35], [-2.65, 0.35, 34.99], [-7.39, 2.73, 34.83], [-5.2, 4.59, 33.89], [-5.14, 1.51, 33.65], [-2.91, 4.44, 33.6], [-7.31, 4.44, 33.6], [-0.68, 1.5, 33.56], [-0.61, 4.27, 33.31], [-7.24, 0.28, 32.38], [-3.16, 2.67, 32.22], [-7.02, 3.3, 31.86], [-2.95, 5.69, 31.7], [-0.77, 1.58, 30.65], [-0.74, 4.44, 30.49], [-7.27, 1.48, 30.46], [-2.89, 1.5, 30.51], [-5.01, 4.42, 30.47], [-5.01, 1.45, 30.21], [-2.79, 3.12, 29.12], [-7.34, 5.33, 29.31], [-2.69, 0.19, 28.85], [-7.3, 2.49, 28.07], [-4.98, 4.46, 27.71], [-4.83, 1.51, 27.41], [-2.87, 4.46, 27.38], [-7.28, 4.45, 27.42], [-0.94, 1.52, 27.29], [-0.73, 4.42, 27.49], [-2.93, 2.83, 26.18], [-2.93, 0.13, 26.09]], "relaxed_positions_A": [[-5.88, 5.84, 7.1], [-4.41, 1.44, 7.09], [-5.88, 2.91, 7.1], [-4.41, 4.37, 7.09], [-4.41, 1.44, 9.2], [-5.88, 2.91, 9.22], [-4.41, 4.37, 9.2], [-5.87, 5.84, 9.22], [-5.87, 2.91, 11.3], [-4.41, 4.37, 11.32], [-5.87, 5.84, 11.3], [-4.41, 1.44, 11.32], [-4.4, 4.37, 13.41], [-5.87, 5.84, 13.41], [-4.4, 1.44, 13.41], [-5.87, 2.91, 13.41], [-5.87, 5.84, 15.49], [-4.4, 1.45, 15.49], [-5.87, 2.91, 15.49], [-4.4, 4.38, 15.49], [-4.4, 1.45, 17.56], [-5.87, 2.92, 17.56], [-4.4, 4.38, 17.56], [-5.87, 5.85, 17.56], [-5.87, 2.92, 19.65], [-4.4, 4.38, 19.65], [-5.87, 5.85, 19.65], [-4.4, 1.45, 19.66], [-4.39, 4.38, 21.75], [-5.88, 5.85, 21.72], [-4.39, 1.46, 21.77], [-5.88, 2.91, 21.72], [-5.87, 5.85, 23.76], [-4.48, 1.47, 23.83], [-5.87, 2.95, 23.75], [-4.45, 4.39, 23.77], [-2.94, 5.84, 7.1], [-1.47, 1.44, 7.09], [-2.94, 2.91, 7.1], [-1.47, 4.37, 7.09], [-1.47, 1.44, 9.2], [-2.94, 2.91, 9.22], [-1.47, 4.37, 9.2], [-2.94, 5.84, 9.22], [-2.94, 2.91, 11.3], [-1.47, 4.37, 11.32], [-2.94, 5.84, 11.3], [-1.47, 1.44, 11.32], [-1.47, 4.37, 13.41], [-2.94, 5.84, 13.41], [-1.47, 1.44, 13.41], [-2.94, 2.91, 13.41], [-2.94, 5.84, 15.49], [-1.47, 1.45, 15.49], [-2.94, 2.91, 15.49], [-1.47, 4.38, 15.49], [-1.47, 1.45, 17.56], [-2.94, 2.92, 17.56], [-1.47, 4.38, 17.56], [-2.94, 5.85, 17.56], [-2.94, 2.91, 19.67], [-1.47, 4.38, 19.65], [-2.94, 5.85, 19.67], [-1.47, 1.45, 19.66], [-1.48, 4.38, 21.75], [-2.93, 5.86, 21.78], [-1.48, 1.46, 21.77], [-2.93, 2.91, 21.78], [-2.94, 5.83, 23.92], [-1.38, 1.47, 23.84], [-2.94, 2.93, 23.97], [-1.42, 4.39, 23.76], [-0.0, 5.84, 7.1], [-7.34, 1.44, 7.09], [-0.0, 2.91, 7.1], [-7.34, 4.37, 7.09], [-7.34, 1.44, 9.2], [-0.0, 2.91, 9.22], [-7.34, 4.37, 9.2], [-0.0, 5.84, 9.22], [-0.0, 2.91, 11.3], [-7.34, 4.37, 11.32], [-0.0, 5.84, 11.3], [-7.34, 1.44, 11.32], [-7.34, 4.37, 13.41], [-8.81, 5.84, 13.41], [-7.34, 1.44, 13.41], [-8.81, 2.91, 13.41], [-8.81, 5.84, 15.49], [-7.34, 1.45, 15.49], [-8.81, 2.91, 15.49], [-7.34, 4.38, 15.49], [-7.34, 1.45, 17.56], [-8.81, 2.92, 17.56], [-7.34, 4.38, 17.56], [-8.81, 5.85, 17.56], [-0.0, 2.91, 19.64], [-7.34, 4.38, 19.64], [-0.0, 5.85, 19.65], [-7.34, 1.45, 19.65], [-7.34, 4.39, 21.72], [-8.8, 5.85, 21.72], [-7.34, 1.45, 21.74], [-8.8, 2.91, 21.71], [0.01, 5.84, 23.75], [-7.34, 1.46, 23.87], [0.01, 2.96, 23.74], [-7.34, 4.39, 23.8], [-7.44, 5.84, 50.23], [-7.42, 3.2, 49.98], [-0.79, 1.54, 48.7], [-0.58, 4.46, 49.13], [-7.46, 1.49, 48.94], [-3.04, 1.51, 48.88], [-5.52, 4.49, 48.98], [-5.34, 1.46, 48.56], [-3.04, 3.45, 48.18], [-7.64, 5.63, 47.49], [-3.0, 0.55, 47.03], [-7.5, 2.66, 47.04], [-5.32, 4.45, 46.1], [-5.31, 1.46, 45.85], [-3.06, 4.4, 45.91], [-7.43, 4.38, 45.83], [-0.78, 1.44, 45.83], [-0.73, 4.3, 45.63], [-7.37, 0.21, 44.63], [-3.3, 2.59, 44.47], [-7.16, 3.22, 44.11], [-3.09, 5.61, 43.95], [-0.9, 1.61, 43.0], [-0.84, 4.39, 42.77], [-7.42, 1.45, 42.72], [-3.01, 1.45, 42.72], [-5.19, 4.38, 42.67], [-5.12, 1.29, 42.43], [-2.94, 3.16, 41.5], [-7.67, 5.54, 41.34], [-2.72, 0.31, 40.97], [-7.46, 2.7, 40.81], [-5.28, 4.56, 39.87], [-5.21, 1.48, 39.63], [-2.98, 4.41, 39.59], [-7.38, 4.4, 39.59], [-0.75, 1.47, 39.54], [-0.68, 4.24, 39.3], [-7.31, 0.25, 38.36], [-3.23, 2.63, 38.2], [-7.09, 3.27, 37.84], [-3.03, 5.65, 37.68], [-0.84, 1.65, 36.74], [-0.77, 4.43, 36.5], [-7.35, 1.5, 36.45], [-2.95, 1.49, 36.45], [-5.12, 4.42, 36.4], [-5.06, 1.33, 36.16], [-2.87, 3.2, 35.23], [-7.61, 5.59, 35.07], [-2.66, 0.36, 34.71], [-7.4, 2.74, 34.55], [-5.21, 4.6, 33.6], [-5.15, 1.52, 33.37], [-2.92, 4.45, 33.32], [-7.32, 4.45, 33.32], [-0.69, 1.51, 33.27], [-0.62, 4.28, 33.03], [-7.25, 0.29, 32.1], [-3.17, 2.68, 31.94], [-7.03, 3.31, 31.57], [-2.96, 5.7, 31.41], [-0.79, 1.6, 30.47], [-0.73, 4.45, 30.23], [-7.28, 1.49, 30.14], [-2.9, 1.52, 30.21], [-5.03, 4.43, 30.22], [-5.02, 1.45, 29.96], [-2.84, 3.22, 28.97], [-7.34, 5.37, 29.04], [-2.67, 0.3, 28.52], [-7.3, 2.5, 27.84], [-4.98, 4.46, 27.5], [-4.87, 1.49, 27.03], [-2.87, 4.45, 27.16], [-7.29, 4.44, 27.15], [-0.88, 1.5, 26.77], [-0.73, 4.37, 27.33], [-2.93, 2.81, 25.95], [-2.93, 0.11, 25.83]], "largest_force_eV_per_A": 0.052}, "notes_on_the_results": {"warnings": ["BaBiO₃'s bare levels, and so the dipole, are those of its partly filled plane, and may be far from a real surface's. So may the line-up, where the crystals hardly bond."]}, "run_times": ["structure search with the learned potential PET-MAD and D3 (188 atoms): 472 s on 16 vCPUs (AMD EPYC).", "r²SCAN+rVV10 potentials and edges of a bulk crystal in our DFT code, 2 runs (4 to 10 atoms): 6 to 7 s each on 16 vCPUs (AMD EPYC, Intel Xeon).", "HSE06 band edges of a bulk crystal in our DFT code, 2 runs (4 to 10 atoms): 9 to 16 s each on 16 vCPUs (AMD EPYC).", "r²SCAN+rVV10 relaxation of a slab in our DFT code, 8 runs (80 to 188 atoms): 85 to 4,045 s each on 16 vCPUs (AMD EPYC, Intel Xeon).", "r²SCAN+rVV10 single point of a slab in our DFT code, 2 runs (188 atoms): 416 to 621 s each on 60 vCPUs (AMD EPYC, Intel Xeon).", "r²SCAN+rVV10 single point of a slab in our DFT code, 3 runs (80 to 108 atoms): 78 to 210 s each on 16 vCPUs (AMD EPYC)."]}